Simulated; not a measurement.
{"formula": "Ba2YAg5Se6", "space_group": "C2/m", "property": "Bader charges", "method": {"name": "r²SCAN+rVV10, with Bader's analysis of the density", "program": "our DFT code", "known_error": "In our tests on over 100 crystals, our DFT code's and VASP's mean charges of an element differed by 0.01 e in the median, and by about 0.3 e at most, in perchlorates, where our DFT code's match a calculation with all the electrons."}, "notes": ["Sites are numbered by element in the order of the structure's list, and are given only where an element's atoms differ by 0.05 e or more.", "A Bader charge is not an oxidation state: in a salt it's usually smaller, and in an alloy it also counts how the atoms share the space.", "Our own script averages the atoms' charges, and gives any maximum of the density on a bond between two like atoms of a non-metal or metalloid to those atoms.", "The remaining notes are on the crystal's structure and ground state.", "r²SCAN+rVV10 puts Cu's and Ag's filled d levels too high, so such a compound's gap is typically 0.6 to 1.1 eV too narrow, and can close."], "values": {"mean_charges_e": {"Ag": 0.25, "Ba": 1.45, "Y": 1.97, "Se": -1.02}, "charges_of_unlike_sites_e": {"Ag1": 0.22, "Ag2": 0.23, "Ag3": 0.3, "Se1": -1.27, "Se2": -0.79, "Se3": -1.01}, "mean_basin_volumes_Å3": {"Ag": 20.6, "Ba": 26.7, "Y": 15.5, "Se": 30.3}}, "structure": {"cell": {"a": 14.262, "b": 4.336, "c": 11.468, "beta": 93.48}, "sites": [["Ag", "2a", 0, 0, 0], ["Ag", "4i", 0.0243, 0, 0.2505], ["Ag", "4i", 0.3665, 0, 0.0388], ["Ba", "4i", 0.2523, 0, 0.7079], ["Y", "2d", 0, 0.5, 0.5], ["Se", "4i", 0.1296, 0, 0.4537], ["Se", "4i", 0.1632, 0, 0.0966], ["Se", "4i", 0.4166, 0, 0.2646]], "relaxed_in": "r²SCAN+rVV10", "starting_structure": "a guess, made by putting other elements into another crystal's structure, and relaxing or resizing it with learned potentials"}, "ground_state": {"method": "r²SCAN+rVV10", "program": "our DFT code", "energy_above_hull_meV_per_atom": 0, "magnetic_order": "none"}, "run_times": {"this_property": ["Our DFT code, r²SCAN+rVV10 single point with Bader charges (14 atoms, 108 k-points): 26 s on 16 vCPUs (AMD EPYC)."]}}